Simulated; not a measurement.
{"formula": "Y6CoTe5", "space_group": "C2/m", "property": "magnetic ground state among collinear orders", "method": {"name": "r²SCAN+rVV10", "program": "dft", "known_error": "On metals of V to Ni other than oxides and halides in our tests, it told rightly whether a magnet has a net moment or is an antiferromagnet in 82 of 96, made strong magnets' net moments 14% too large on average, and gave moments to 13 of 22 that have no magnetic order. Its competing phases and elements may have used any of our builds. Put on one zero, their energies agreed within 0.13 meV per atom in nine of ten, but about one magnetic run in fifty ended in another state."}, "notes": ["The moments are spins alone, and a site's is that within a sphere whose radius is about 0.4 of its atom's shortest bond.", "A label such as Y1 counts that element's sites, in the structure's order.", "The values with spin–orbit coupling rest on a further run, with no atom moved and the spins started along c. All the others leave it out.", "Plain r²SCAN's moments in the antiferromagnetic metals that we tested were about right where the measured ones are large, but 1 to 2 μB too high where those are about 2 μB or less. Plain r²SCAN also gives moments, small or large, to many metals that have no magnetic order."], "caution": "Some of these results are doubtful; see the notes after them.", "values": {"magnetic_order": "antiferromagnetic", "kind_of_order_is_decided_in_this_method": true, "net_moment_μB_per_formula_unit": 0.0, "site_moments_μB": {"Y1": [0.07, -0.07], "Y2": [0.08, -0.08], "Co": [0.63, -0.63]}, "with_spin_orbit": {"sizes_of_spin_moments_μB": {"Co": 0.62}}, "without_it_on_the_same_k_points": {"sizes_of_spin_moments_μB": {"Co": 0.62}}, "list_of_orders": [{"order": "the ground state's order (spins opposed in all of the Co–Co pairs at 7.46 Å and none at 7.50 Å)", "energy_meV_per_magnetic_atom": -3.6}, {"order": "spins opposed in all of the Co–Co pairs at 7.46 Å and all at 7.50 Å", "energy_meV_per_magnetic_atom": -0.3}, {"order": "parallel spins on Co", "energy_meV_per_magnetic_atom": 0}, {"order": "spins opposed in none of the Co–Co pairs at 7.46 Å and half at 7.50 Å", "energy_meV_per_magnetic_atom": 1.0}]}, "structure": {"cell": {"a": 7.528, "b": 13.003, "c": 7.464, "beta": 109.84}, "sites": [["Y", "4i", 0.213, 0, 0.7702], ["Y", "8j", 0.2129, 0.1438, 0.2158], ["Co", "2a", 0, 0, 0], ["Te", "2d", 0, 0.5, 0.5], ["Te", "4g", 0, 0.3359, 0], ["Te", "4h", 0, 0.1807, 0.5]], "relaxed_in": "r²SCAN+rVV10", "starting_structure": "a guess, made by putting other elements into another crystal's structure, and relaxing or resizing it with learned potentials"}, "ground_state": {"method": "r²SCAN+rVV10", "program": "dft", "energy_above_hull_meV_per_atom": 0}, "notes_on_the_results": {"notes": ["By their coarse meshes of k-points, the list's energies can be several meV off.", "Spins are opposed in all of the Co–Co pairs at 7.46 Å and in none at 7.51 Å. The spins form alternating (001) layers, 7.0 Å apart.", "This is the lowest state found from 12 collinear starts. The list's distances and energies, per Co, are from rougher runs with fewer k-points, on the structure relaxed from parallel spins. With the two compared states relaxed and with the full k-points, this state lies 5.8 meV per Co below the state whose large Co spins are parallel. The list leaves out further states, from +9.0 up."]}}